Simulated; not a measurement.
{"subject": "Diffusion of H along the Σ5 (310)[001] symmetric tilt boundary of Ir (fcc)", "series": ["Solutes and the host's own atoms diffusing along the Σ5 (310)[001] symmetric tilt boundary of Ir (fcc), in which the moving element changes", "Diffusion of H along grain boundaries of Ir (fcc), in which the boundary changes", "Diffusion of H along the Σ5 (310)[001] symmetric tilt boundary of metals, in which the host changes"], "method": "Plane-wave PAW r²SCAN, at a cutoff of 570 eV, with no spin–orbit coupling, zero-point energy, tunnelling or entropy. The periodic cell has 176 sites and one defect, 9.8 Å from its images. Its size is fixed, as are the atoms at its second boundary, 13.8 Å away. The perfect crystal's cell has 108 sites, and meshes that are about as dense. A learned potential proposed the defect's forms and the hops between them, some of several atoms at once, within about 4.5 Å of the boundary. An optimiser of ours then relaxed on r²SCAN's forces the forms that might be lowest, and the forms and saddles of the lowest routes, aiming at 0.03 eV/Å, on 4 k-points and with a Gaussian smearing of 0.25 eV. Those runs had no spin. Hops in which atoms pass from site to site in a ring round the cell were left out. Each relaxed hop was traced from end to end, in steps that move no atom by more than about 0.7 Å, so a short one may have no points but its ends and its top. No frequencies were calculated. Each energy is a single point on 23 k-points, with a search for lower electronic states, extrapolated from a smearing of 0.15 eV. There the program solves a few k-points and interpolates to the rest, and the search's trials take a coarser mesh. The other methods are such single points on r²SCAN's deciding structures, on 23 k-points, scaled to their own volume of Ir: PBEsol (480 eV, lengths × 0.9959) and RPBE (480 eV, lengths × 1.011). Lengths, charges and moments are r²SCAN's. A route is a chain of hops that carries H on without end, at least partly along the named direction, and its migration barrier is its highest point over that defect's lowest form. Each activation energy counts from the lowest state in its own cell, so where the boundary binds the mover it can have a higher one than the crystal and still carry more. An activation energy adds the cost of forming that defect from the lowest state of H in the same cell, with the host's atoms taken from or given to the perfect crystal. H was made to travel only as an interstitial.", "known_errors": "In random cases without a gap, a second search, twice as hard and on another potential, changed the easiest direction's value by 0.03 eV on average (2% of the mean value), and by over 0.1 eV in 4 of 32, and the other direction's by 0.02 eV on average (1% of the mean value), and by over 0.1 eV in 3 of 32. In tests, mostly of metals' grain boundaries, a new search in a cell of about twice the area changed the easiest direction's value by 0.15 eV on average (8% of the mean value), and by over 0.1 eV in 7 of 12, and the other direction's by 0.13 eV on average (6% of the mean value), and by over 0.1 eV in 3 of 11. One ordered boundary or interface at 0 K isn't a real one, which is more disordered and has many routes.", "lab_check": "This sort missed its lab check, of activation energies in metals. Differences between guests in one metal were off by 0.41 eV, or 148% of their measured size. Differences between metals' self-diffusion were off by 0.50 eV, or 54% of their measured size. Most guests' measurements are of the triple product, which includes segregation, and were compared with the route's top over the guest in the perfect crystal. The median of three of our higher-energy boundaries stood for a polycrystal. Each was taken in its easiest direction, though a real polycrystal needs the harder ones too.", "clean_boundary": {"method": "r²SCAN", "crystal": "fcc", "sigma": 5, "disorientation_deg": 36.87, "energy_J_m2": 1.66, "excess_volume_A": 0.41, "work_of_separation_J_m2": 5.01, "roomiest_hole_radius_A": 2.13, "roomiest_hole_radius_in_the_bulk_A": 1.92, "repeat_in_coincidence_cells": 1, "found_by": "A search of 1,660 trials on interatomic potentials, ranked by the learned PET-MAD, varied the grains' slide, the boundary's number of atoms and its repeat, at the crystal's composition. r²SCAN relaxed the lowest candidates, and this is the lowest of those that ended soundly, or the simplest that ties with it."}, "in_the_perfect_crystal": [{"defect": "H on a site", "searched": {"PET-MAD": {"starts": 5, "forms": 1}, "r²SCAN": {"forms": 1}}, "forms": [{"form": "A", "H": {"neighbours_A": {"Ir": [1.84, 1.84, 1.84]}, "next_atom_beyond_those_A": 2.98, "Voronoi_volume_A3": 12.5, "from_the_nearest_Ir_site_A": 1.27, "Bader_charge_e": -0.08}, "over_the_lowest_form_eV": {"r²SCAN": 0.0}}], "lowest_form_over_the_lowest_state_of_H_here_eV": {"r²SCAN": 0.68, "PBEsol": 0.99, "RPBE": 0.7}}, {"defect": "H as an interstitial", "searched": {"PET-MAD": {"starts": 23, "forms": 2, "paths": 8}, "r²SCAN": {"forms": 2, "paths": 1}}, "forms": [{"form": "A", "H": {"neighbours_A": {"Ir": [1.95, 1.96, 1.96, 1.98, 1.98, 1.98]}, "next_atom_beyond_those_A": 3.32, "Voronoi_volume_A3": 7.6, "Bader_charge_e": -0.02}, "over_the_lowest_form_eV": {"r²SCAN": 0.0}}, {"form": "B", "H": {"neighbours_A": {"Ir": [1.77, 1.77, 1.77, 1.77]}, "next_atom_beyond_those_A": 3.19, "Voronoi_volume_A3": 8.7, "Bader_charge_e": -0.19}, "over_the_lowest_form_eV": {"r²SCAN": 0.16}}], "lowest_form_over_the_lowest_state_of_H_here_eV": {"r²SCAN": 0.0, "PBEsol": 0.0, "RPBE": 0.0}, "main_hops": [{"hop": 1, "between_forms": ["A", "B"], "atoms_that_move_A": [["H", 1.65]], "H_at_the_top": {"neighbours_A": {"Ir": [1.69, 1.7, 1.7]}, "next_atom_beyond_those_A": 2.22, "Voronoi_volume_A3": 8.5, "Bader_charge_e": -0.14}, "top_over_its_two_ends_eV": {"r²SCAN": [0.3, 0.14]}, "top_over_the_lowest_form_eV": {"r²SCAN": 0.3}}], "lowest_route_in_any_direction": {"hops_in_a_repeat": 2, "repeat_A": 2.72, "highest_hop": 1, "migration_barrier_eV": {"r²SCAN": 0.3, "PBEsol": 0.43, "RPBE": 0.31}}}], "at_the_boundary": [{"defect": "H on a site", "searched": {"PET-MAD": {"starts": 23, "forms": 8}, "r²SCAN": {"forms": 3}}, "forms": [{"form": "A", "H": {"height_A": 0.96, "neighbours_A": {"Ir": [1.74, 1.76]}, "next_atom_beyond_those_A": 2.77, "Voronoi_volume_A3": 13.9, "from_the_nearest_Ir_site_A": 0.95, "Bader_charge_e": -0.06}, "over_the_lowest_form_eV": {"r²SCAN": 0.0}}], "lowest_form_over_the_lowest_state_of_H_here_eV": {"r²SCAN": 1.04, "PBEsol": 1.21, "RPBE": 0.97}}, {"defect": "H as an interstitial", "searched": {"PET-MAD": {"starts": 69, "forms": 12, "paths": 56}, "r²SCAN": {"forms": 2, "paths": 3, "further_tops_looked_at": 11}}, "forms": [{"form": "A", "H": {"height_A": 0.42, "neighbours_A": {"Ir": [1.73, 1.95, 2.0, 2.02]}, "next_atom_beyond_those_A": 2.56, "Voronoi_volume_A3": 10.6, "Bader_charge_e": -0.06}, "over_the_lowest_form_eV": {"r²SCAN": 0.0}}, {"form": "B", "H": {"height_A": 0.19, "neighbours_A": {"Ir": [1.77, 1.92, 1.95, 2.03]}, "next_atom_beyond_those_A": 2.64, "Voronoi_volume_A3": 10.4, "Bader_charge_e": -0.09}, "over_the_lowest_form_eV": {"r²SCAN": 0.07}}], "lowest_form_over_the_lowest_state_of_H_here_eV": {"r²SCAN": 0.0, "PBEsol": 0.0, "RPBE": 0.0}, "main_hops": [{"hop": 1, "between_forms": ["A", "B"], "atoms_that_move_A": [["H", 1.53]], "H_at_the_top": {"height_A": 0.38, "neighbours_A": {"Ir": [1.72, 1.88, 2.1, 2.27, 2.31]}, "next_atom_beyond_those_A": 2.95, "Voronoi_volume_A3": 10.4, "Bader_charge_e": -0.07}, "top_over_its_two_ends_eV": {"r²SCAN": [0.09, 0.02]}, "top_over_the_lowest_form_eV": {"r²SCAN": 0.09}}, {"hop": 2, "between_forms": ["B", "B"], "atoms_that_move_A": [["H", 3.06]], "H_at_the_top": {"height_A": 0.37, "neighbours_A": {"Ir": [1.73, 1.89, 2.09, 2.24, 2.32]}, "next_atom_beyond_those_A": 2.94, "Voronoi_volume_A3": 10.4, "Bader_charge_e": -0.07}, "top_over_its_two_ends_eV": {"r²SCAN": [0.02, 0.02]}, "top_over_the_lowest_form_eV": {"r²SCAN": 0.09}}, {"hop": 3, "between_forms": ["B", "B"], "atoms_that_move_A": [["H", 1.85]], "H_at_the_top": {"height_A": 0.08, "neighbours_A": {"Ir": [1.73, 1.78, 2.09, 2.22, 2.22]}, "next_atom_beyond_those_A": 2.77, "Voronoi_volume_A3": 9.7, "Bader_charge_e": -0.05}, "top_over_its_two_ends_eV": {"r²SCAN": [0.2, 0.2]}, "top_over_the_lowest_form_eV": {"r²SCAN": 0.27}}], "lowest_route_along_[001]": {"hops_in_a_repeat": 3, "repeat_A": {"[001]": 3.84, "[1-30]": 0.0}, "highest_hop": 3, "migration_barrier_eV": {"r²SCAN": 0.27, "PBEsol": 0.28, "RPBE": 0.25}}, "lowest_route_along_[1-30]": {"hops_in_a_repeat": 2, "repeat_A": {"[001]": 0.0, "[1-30]": 6.08}, "highest_hop": 2, "migration_barrier_eV": {"r²SCAN": 0.09, "PBEsol": 0.08, "RPBE": 0.09}}}], "result": {"in the perfect crystal": {"carried_in_r²SCAN_by": "H as an interstitial", "activation_energy_eV": {"r²SCAN": 0.3, "PBEsol": 0.43, "RPBE": 0.31}}, "along [001]": {"carried_in_r²SCAN_by": "H as an interstitial", "activation_energy_eV": {"r²SCAN": 0.27, "PBEsol": 0.28, "RPBE": 0.25}}, "along [1-30]": {"carried_in_r²SCAN_by": "H as an interstitial", "activation_energy_eV": {"r²SCAN": 0.09, "PBEsol": 0.08, "RPBE": 0.09}}, "segregation_energy_eV_negative_if_bound": {"r²SCAN": -0.82, "PBEsol": -0.76, "RPBE": -0.73}, "easiest_top_over_the_lowest_state_in_the_perfect_crystal_eV": {"r²SCAN": -0.73, "PBEsol": -0.68, "RPBE": -0.64}, "easiest_direction_less_the_perfect_crystal_eV": {"r²SCAN": -0.21, "PBEsol": -0.35, "RPBE": -0.23}, "agreement": "The methods agree on the sign. In r²SCAN, PBEsol and RPBE the activation energy is lower along the boundary. They span 0.14 eV, or 40% of the largest.", "with_the_segregation_energy_counted": {"about": "That difference plus the segregation energy is the change in the activation energy of the flux of H, while it's dilute and in equilibrium with the perfect crystal. A strongly bound one soon fills its sites, and then gains less.", "easiest_direction_less_the_perfect_crystal_eV": {"r²SCAN": -1.03, "PBEsol": -1.11, "RPBE": -0.95}, "agreement": "The methods agree on the sign. In r²SCAN, PBEsol and RPBE that flux has a lower activation energy along the boundary. They span 0.16 eV, or 14% of the largest."}, "log10_rates": {"about": "The common logarithm of (kT/h) exp(−E/kT), per second, with that activation energy as E. The prefactor is assumed, and entropies and correlation are left out, so it may be off by a few powers of ten.", "at_100_C": {"easiest direction": {"r²SCAN": 11.7, "PBEsol": 11.8, "RPBE": 11.7, "spread": 0.1}, "perfect crystal": {"r²SCAN": 8.8, "PBEsol": 7.1, "RPBE": 8.7, "spread": 1.7}}, "at_400_C": {"easiest direction": {"r²SCAN": 12.5, "PBEsol": 12.5, "RPBE": 12.5, "spread": 0.0}, "perfect crystal": {"r²SCAN": 10.9, "PBEsol": 9.9, "RPBE": 10.8, "spread": 1.0}}}}, "structures": {"of": "H as an interstitial, at the boundary, relaxed in r²SCAN", "cell_A": [[7.69, 6.0794, 0.0], [-7.69, 6.0794, 0.0], [0.0, 0.0, 27.5599]], "boundary_at_z_A": 13.78, "symbols": "Ir Ir Ir Ir Ir Ir Ir Ir Ir Ir Ir Ir Ir Ir Ir Ir Ir Ir Ir Ir Ir Ir Ir Ir Ir Ir Ir Ir Ir Ir Ir Ir Ir Ir Ir Ir Ir Ir Ir Ir Ir Ir Ir Ir Ir Ir Ir Ir Ir Ir Ir Ir Ir Ir Ir Ir Ir Ir Ir Ir Ir Ir Ir Ir Ir Ir Ir Ir Ir Ir Ir Ir Ir Ir Ir Ir Ir Ir Ir Ir Ir Ir Ir Ir Ir Ir Ir Ir Ir Ir Ir Ir Ir Ir Ir Ir Ir Ir Ir Ir Ir Ir Ir Ir Ir Ir Ir Ir Ir Ir Ir Ir Ir Ir Ir Ir Ir Ir Ir Ir Ir Ir Ir Ir Ir Ir Ir Ir Ir Ir Ir Ir Ir Ir Ir Ir Ir Ir Ir Ir Ir Ir Ir Ir Ir Ir Ir Ir Ir Ir Ir Ir Ir Ir Ir Ir Ir Ir Ir Ir Ir Ir Ir Ir Ir Ir Ir Ir Ir Ir Ir Ir Ir Ir Ir Ir H", "lowest_form_A": [[-0.96, 8.61, 0.59], [-2.88, 6.67, 1.09], [-0.96, 10.94, 1.81], [-0.96, 7.9, 25.75], [-2.88, 9.71, 26.47], [-0.96, 11.64, 26.97], [2.88, 2.53, 0.59], [0.96, 0.59, 1.09], [2.88, 4.87, 1.81], [2.88, 1.83, 25.75], [0.96, 3.63, 26.47], [2.88, 5.57, 26.97], [2.88, 8.61, 0.59], [0.96, 6.67, 1.09], [2.88, 10.94, 1.81], [2.88, 7.9, 25.75], [0.96, 9.71, 26.47], [2.88, 11.64, 26.97], [6.73, 8.61, 0.59], [4.81, 6.67, 1.09], [6.73, 10.94, 1.81], [6.73, 7.9, 25.75], [4.81, 9.71, 26.47], [6.73, 11.64, 26.97], [-2.88, 9.1, 2.31], [-0.96, 7.3, 2.91], [-2.88, 11.53, 3.54], [-0.96, 9.72, 4.18], [-2.88, 7.91, 4.75], [-0.96, 12.16, 5.36], [-2.89, 10.34, 5.97], [-0.96, 8.5, 6.6], [-2.88, 6.7, 7.17], [-0.96, 10.94, 7.8], [-2.89, 9.13, 8.41], [-0.96, 7.3, 9.02], [-2.89, 11.57, 9.59], [-0.97, 9.75, 10.23], [-2.89, 7.9, 10.85], [-0.96, 6.1, 11.46], [-2.89, 10.34, 11.96], [-0.97, 8.52, 12.68], [-2.87, 6.6, 13.19], [-2.88, 9.62, 14.37], [-0.97, 11.55, 14.87], [-2.88, 7.28, 15.61], [-0.96, 9.13, 16.1], [-2.89, 10.92, 16.7], [-0.96, 6.7, 17.33], [-2.88, 8.51, 17.98], [-0.97, 10.32, 18.54], [-2.89, 6.08, 19.14], [-0.96, 7.89, 19.76], [-2.89, 9.73, 20.39], [-0.96, 11.53, 20.96], [-2.89, 7.29, 21.59], [-0.96, 9.11, 22.2], [-2.88, 10.94, 22.81], [-0.96, 6.67, 23.38], [-2.88, 8.49, 24.02], [-0.96, 10.34, 24.65], [-2.88, 12.14, 25.25], [0.96, 3.02, 2.31], [2.88, 1.22, 2.91], [0.96, 5.45, 3.54], [2.88, 3.64, 4.18], [0.96, 1.83, 4.75], [2.88, 6.08, 5.35], [0.96, 4.26, 5.97], [2.88, 2.42, 6.6], [0.96, 0.62, 7.17], [2.88, 4.86, 7.8], [0.96, 3.05, 8.41], [2.88, 1.23, 9.01], [0.96, 5.49, 9.59], [2.88, 3.68, 10.23], [0.96, 1.83, 10.85], [2.88, 0.02, 11.4], [0.96, 4.26, 11.96], [2.88, 2.5, 12.68], [0.94, 0.52, 13.19], [0.96, 3.54, 14.37], [2.88, 5.47, 14.87], [0.94, 1.21, 15.61], [2.88, 3.05, 16.1], [0.96, 4.84, 16.7], [2.88, 0.63, 17.34], [0.96, 2.43, 17.97], [2.88, 4.24, 18.54], [0.96, -0.0, 19.14], [2.88, 1.81, 19.77], [0.96, 3.65, 20.39], [2.88, 5.45, 20.96], [0.96, 1.21, 21.59], [2.88, 3.03, 22.21], [0.96, 4.86, 22.81], [2.88, 0.59, 23.38], [0.96, 2.41, 24.02], [2.88, 4.26, 24.65], [0.96, 6.06, 25.25], [0.96, 9.1, 2.31], [2.88, 7.3, 2.91], [0.96, 11.53, 3.54], [2.88, 9.72, 4.19], [0.96, 7.91, 4.75], [2.88, 12.16, 5.36], [0.96, 10.34, 5.98], [2.88, 8.5, 6.6], [0.96, 6.7, 7.17], [2.88, 10.94, 7.8], [0.96, 9.13, 8.42], [2.88, 7.3, 9.02], [0.96, 11.56, 9.59], [2.88, 9.75, 10.24], [0.96, 7.9, 10.86], [2.88, 6.11, 11.46], [0.94, 10.33, 11.96], [2.88, 8.53, 12.69], [0.96, 6.59, 13.19], [0.96, 9.62, 14.37], [2.88, 11.52, 14.95], [0.96, 7.28, 15.6], [2.88, 9.11, 16.11], [0.95, 10.92, 16.7], [2.88, 6.69, 17.33], [0.96, 8.51, 17.97], [2.88, 10.32, 18.54], [0.96, 6.07, 19.14], [2.88, 7.89, 19.76], [0.96, 9.73, 20.39], [2.88, 11.53, 20.96], [0.96, 7.29, 21.58], [2.88, 9.11, 22.2], [0.96, 10.94, 22.81], [2.88, 6.67, 23.38], [0.96, 8.49, 24.02], [2.88, 10.34, 24.65], [0.96, 12.13, 25.25], [4.81, 9.1, 2.31], [6.73, 7.3, 2.91], [4.8, 11.53, 3.54], [6.73, 9.72, 4.18], [4.81, 7.91, 4.75], [6.73, 12.16, 5.36], [4.8, 10.34, 5.98], [6.73, 8.5, 6.6], [4.8, 6.7, 7.17], [6.73, 10.94, 7.8], [4.8, 9.13, 8.42], [6.72, 7.3, 9.02], [4.8, 11.56, 9.59], [6.73, 9.75, 10.23], [4.8, 7.9, 10.86], [6.72, 6.1, 11.46], [4.81, 10.33, 11.96], [6.73, 8.52, 12.68], [4.8, 6.59, 13.19], [4.8, 9.62, 14.37], [6.73, 11.55, 14.87], [4.8, 7.28, 15.6], [6.73, 9.13, 16.1], [4.81, 10.92, 16.7], [6.72, 6.7, 17.33], [4.81, 8.51, 17.97], [6.73, 10.32, 18.54], [4.8, 6.07, 19.14], [6.73, 7.89, 19.76], [4.8, 9.73, 20.39], [6.73, 11.53, 20.96], [4.8, 7.29, 21.59], [6.73, 9.11, 22.2], [4.81, 10.94, 22.81], [6.73, 6.67, 23.38], [4.81, 8.49, 24.02], [6.73, 10.34, 24.65], [4.81, 12.13, 25.25], [2.89, 0.03, 13.36]], "top_of_the_easiest_route_A": [[-0.96, 8.61, 0.59], [-2.88, 6.67, 1.09], [-0.96, 10.94, 1.81], [-0.96, 7.9, 25.75], [-2.88, 9.71, 26.47], [-0.96, 11.64, 26.97], [2.88, 2.53, 0.59], [0.96, 0.59, 1.09], [2.88, 4.87, 1.81], [2.88, 1.83, 25.75], [0.96, 3.63, 26.47], [2.88, 5.57, 26.97], [2.88, 8.61, 0.59], [0.96, 6.67, 1.09], [2.88, 10.94, 1.81], [2.88, 7.9, 25.75], [0.96, 9.71, 26.47], [2.88, 11.64, 26.97], [6.73, 8.61, 0.59], [4.81, 6.67, 1.09], [6.73, 10.94, 1.81], [6.73, 7.9, 25.75], [4.81, 9.71, 26.47], [6.73, 11.64, 26.97], [-2.88, 9.1, 2.31], [-0.96, 7.3, 2.91], [-2.89, 11.53, 3.54], [-0.96, 9.71, 4.18], [-2.89, 7.9, 4.75], [-0.96, 12.15, 5.36], [-2.89, 10.33, 5.98], [-0.96, 8.49, 6.6], [-2.89, 6.7, 7.17], [-0.96, 10.93, 7.8], [-2.89, 9.12, 8.42], [-0.97, 7.28, 9.02], [-2.89, 11.55, 9.59], [-0.96, 9.74, 10.23], [-2.89, 7.88, 10.86], [-0.97, 6.09, 11.46], [-2.89, 10.32, 11.96], [-0.97, 8.51, 12.69], [-2.89, 6.58, 13.19], [-2.88, 9.63, 14.37], [-0.96, 11.56, 14.87], [-2.89, 7.29, 15.59], [-0.96, 9.14, 16.1], [-2.89, 10.94, 16.7], [-0.96, 6.71, 17.33], [-2.88, 8.52, 17.97], [-0.96, 10.33, 18.54], [-2.88, 6.09, 19.15], [-0.96, 7.9, 19.76], [-2.88, 9.74, 20.39], [-0.96, 11.54, 20.96], [-2.88, 7.3, 21.59], [-0.96, 9.11, 22.2], [-2.88, 10.94, 22.81], [-0.96, 6.68, 23.38], [-2.88, 8.49, 24.02], [-0.96, 10.34, 24.65], [-2.88, 12.14, 25.25], [0.96, 3.02, 2.31], [2.88, 1.22, 2.91], [0.96, 5.45, 3.54], [2.88, 3.64, 4.18], [0.96, 1.82, 4.75], [2.88, 6.07, 5.36], [0.96, 4.25, 5.98], [2.88, 2.41, 6.6], [0.96, 0.62, 7.17], [2.88, 4.85, 7.8], [0.96, 3.04, 8.42], [2.88, 1.21, 9.02], [0.96, 5.47, 9.59], [2.88, 3.66, 10.23], [0.96, 1.8, 10.86], [2.88, 0.01, 11.46], [0.95, 4.24, 11.97], [2.88, 2.43, 12.69], [0.96, 0.5, 13.19], [0.96, 3.55, 14.37], [2.88, 5.46, 14.88], [0.96, 1.21, 15.59], [2.88, 3.06, 16.1], [0.96, 4.86, 16.7], [2.88, 0.63, 17.32], [0.96, 2.44, 17.97], [2.88, 4.25, 18.54], [0.96, 0.0, 19.15], [2.89, 1.82, 19.76], [0.96, 3.66, 20.39], [2.88, 5.46, 20.96], [0.96, 1.22, 21.59], [2.89, 3.04, 22.2], [0.96, 4.86, 22.81], [2.88, 0.6, 23.38], [0.96, 2.41, 24.02], [2.88, 4.26, 24.65], [0.96, 6.06, 25.25], [0.96, 9.1, 2.31], [2.88, 7.3, 2.91], [0.96, 11.53, 3.54], [2.88, 9.71, 4.18], [0.96, 7.9, 4.75], [2.88, 12.15, 5.36], [0.96, 10.33, 5.97], [2.88, 8.49, 6.6], [0.96, 6.7, 7.17], [2.88, 10.94, 7.79], [0.96, 9.12, 8.42], [2.88, 7.29, 9.02], [0.96, 11.55, 9.59], [2.88, 9.76, 10.22], [0.95, 7.88, 10.86], [2.87, 6.08, 11.45], [0.95, 10.32, 11.96], [2.85, 8.51, 12.65], [0.96, 6.58, 13.19], [0.96, 9.63, 14.37], [2.88, 11.58, 14.88], [0.96, 7.29, 15.59], [2.87, 9.16, 16.13], [0.96, 10.94, 16.7], [2.88, 6.71, 17.32], [0.96, 8.52, 17.97], [2.88, 10.34, 18.55], [0.96, 6.08, 19.14], [2.88, 7.9, 19.76], [0.96, 9.74, 20.39], [2.88, 11.54, 20.96], [0.96, 7.3, 21.58], [2.88, 9.11, 22.2], [0.96, 10.94, 22.81], [2.88, 6.68, 23.37], [0.96, 8.49, 24.02], [2.88, 10.34, 24.65], [0.96, 12.14, 25.25], [4.81, 9.1, 2.31], [6.73, 7.3, 2.91], [4.8, 11.53, 3.54], [6.73, 9.71, 4.18], [4.8, 7.9, 4.75], [6.73, 12.15, 5.36], [4.8, 10.33, 5.97], [6.73, 8.49, 6.6], [4.8, 6.7, 7.17], [6.72, 10.93, 7.8], [4.8, 9.12, 8.42], [6.72, 7.29, 9.02], [4.8, 11.55, 9.58], [6.72, 9.74, 10.23], [4.8, 7.89, 10.86], [6.72, 6.09, 11.46], [4.81, 10.33, 11.95], [6.72, 8.51, 12.69], [4.8, 6.55, 13.18], [4.82, 9.67, 14.38], [6.73, 11.57, 14.88], [4.82, 7.28, 15.6], [6.73, 9.14, 16.1], [4.8, 10.94, 16.71], [6.74, 6.71, 17.33], [4.81, 8.52, 17.97], [6.73, 10.33, 18.54], [4.81, 6.08, 19.14], [6.73, 7.9, 19.76], [4.81, 9.74, 20.39], [6.73, 11.54, 20.96], [4.81, 7.3, 21.58], [6.73, 9.11, 22.2], [4.81, 10.94, 22.81], [6.73, 6.68, 23.37], [4.81, 8.49, 24.02], [6.73, 10.34, 24.65], [4.81, 12.14, 25.25], [-4.05, 2.13, 14.15]]}, "run_times": ["search for forms and paths on the learned potential PET-MAD, 12 runs (108 to 177 atoms): 2 to 343 s each on 8 vCPUs (AMD EPYC, Intel Xeon).", "search for forms and paths on the learned potential PET-MAD (177 atoms): 993 s on 16 vCPUs (Intel Xeon).", "r²SCAN relaxations of forms, paths and saddles in the DFT code, 12 runs (176 to 177 atoms): 411 to 1,897 s each on 16 vCPUs (AMD EPYC, Intel Xeon).", "r²SCAN single point, with a search for lower electronic states, in the DFT code (176 atoms): 65 s on one H100.", "PBEsol stresses of the perfect crystal, for its lattice, in the DFT code (1 atoms): 5 s on 16 vCPUs (AMD EPYC).", "PBEsol single point, with a search for lower electronic states, in the DFT code, 2 runs (109 to 176 atoms): 153 to 1,592 s each on 16 vCPUs (AMD EPYC 9755, Intel Xeon 6975P-C).", "RPBE stresses of the perfect crystal, for its lattice, in the DFT code (1 atoms): 5 s on 16 vCPUs (AMD EPYC).", "RPBE single point, with a search for lower electronic states, in the DFT code, 3 runs (109 to 176 atoms): 150 to 772 s each on 16 vCPUs (AMD EPYC, Intel Xeon 6975P-C).", "r²SCAN single point, with a search for lower electronic states, in the DFT code, 5 runs (177 atoms): 917 to 2,912 s each on 32 vCPUs (AMD EPYC, Intel Xeon).", "PBEsol single point, with a search for lower electronic states, in the DFT code, 6 runs (108 to 177 atoms): 21 to 40 s each on one H100.", "RPBE single point, with a search for lower electronic states, in the DFT code, 5 runs (108 to 177 atoms): 25 to 44 s each on one H100.", "r²SCAN single point, with a search for lower electronic states, in the DFT code, 2 runs (108 to 176 atoms): 49 to 62 s each on one H200.", "r²SCAN relaxations of forms, paths and saddles in the DFT code, 4 runs (108 to 109 atoms): 270 to 556 s each on 8 vCPUs (AMD EPYC, Intel Xeon).", "r²SCAN single point, with a search for lower electronic states, in the DFT code, 4 runs (108 to 109 atoms): 322 to 1,047 s each on 16 vCPUs (AMD EPYC, Intel Xeon).", "PBEsol single point, with a search for lower electronic states, in the DFT code (108 atoms): 20 s on one H200.", "RPBE single point, with a search for lower electronic states, in the DFT code (108 atoms): 27 s on one H200."]}